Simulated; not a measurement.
{"material": "Pm-3m BaZrO₃(100) on Fm-3m PbSe(100)", "family": "junctions of semiconductors and insulators", "design": {"substrate": "PbSe", "film": "BaZrO3", "fit": 1}, "method": "One abrupt interface between two stoichiometric slabs in vacuum, at 0 K, with the film strained to the substrate. Indices are on the axes of each space group's standard setting. Each crystal was relaxed beforehand in r²SCAN+rVV10 in VASP. The learned potential PET-MAD ranked its faces and endings, and with D3 chose the arrangement, and but for magnetic metals and some other magnets set the film's thinning and inner displacements and each slab's far face, which DFT holds as they are. r²SCAN+rVV10 in our DFT code (PAW, 480 eV, dipole correction) relaxed up to 6 Å on each side of the interface, and the same atoms of each slab alone, for up to three pairs of endings. The values are those of the pair with the highest work of separation less the cost of its two cuts, which is the potential's less what the bare slabs gain in DFT. Band edges are those of the unstrained bulk crystals in HSE06, plus any spin–orbit shift, lined up by the atoms' potentials in each slab's middle, and followed to the interface along any field there. The spin–orbit shifts of PbSe are HSE06's own, on that build. They're how far the whole zone's edges move, against the mean potential, when the coupling is turned on. The spin–orbit shifts of BaZrO₃ are from r²SCAN in VASP.", "check_against_measurements": {"summary": "The valence offsets were compared with published measurements on 103 pairs, whatever face was measured, and the conduction offsets on 40, many of them derived from measured gaps. They were 0.91 and 0.93 eV off (root mean square). Half of the valence offsets were within 0.38 eV, but 19 missed by over 1 eV, and the worst by 3.9 eV. Sorted afterwards, those with a face that is said to be made neutral by a partly filled plane, or with a warning of a field, did no better than predicting no change, and those with a gap of over 6 eV were about 1.2 eV off. The work and the dipole are unchecked. About a fifth of the library was added after this comparison: most of its magnets, ordered alloys and semimetals, every crystal of over 24 atoms, and those with Pr, Nd or a noble gas.", "properties": {"valence offset": {"bar": "missed, with a mean error in a change of 0.92 eV, against a bar of 0.35 and 1.76 for predicting no change", "least_change_taken_as_resolved": "0.95 eV"}, "conduction offset": {"bar": "missed, with a mean error in a change of 0.70 eV, against a bar of 0.35 and 1.42 for predicting no change", "least_change_taken_as_resolved": "0.95 eV"}}}, "known_limit": "Our DFT code often warns that a k-mesh, which is shifted off Γ, lacks the crystal's symmetry. For 107 bulk crystals with that warning, the HSE06 gaps were within 0.1 eV of VASP's. Its effect on the slabs is untested.", "warnings": ["Nothing tests how far the two crystals would react in time, or whether this interface could be grown. Other faces, endings or oxygen contents can give very different values."], "caution": "Some of these results are doubtful; see the notes after them.", "substrate": {"formula": "PbSe", "space_group": "Fm-3m", "lattice_lengths_A": [6.145, 6.145, 6.145], "face": "(100)", "cells_in_the_ending": 1, "outer_planes_before_relaxing": "PbSe, PbSe at 3.1 Å", "on_the_relaxed_bare_face": "each element's outermost atom lies at a depth of 0.0 Å for Se and 0.0 Å for Pb", "hse06_gap_eV": 0.15, "r2scan_rvv10_gap_without_spin_orbit_coupling_eV": 0.57, "spin_orbit_coupling_included": true, "bare_ionisation_energy_eV": 4.46, "bare_electron_affinity_eV": 4.3}, "film": {"formula": "BaZrO3", "space_group": "Pm-3m", "lattice_lengths_A": [4.195, 4.195, 4.195], "face": "(100)", "cells_in_the_ending": 1, "outer_planes_before_relaxing": "ZrO₂, BaO at 2.1 Å", "on_the_relaxed_bare_face": "each element's outermost atom lies at a depth of 0.0 Å for O, 0.0 Å for Zr and 1.8 Å for Ba", "note": "The lattice lengths are the unstrained crystal's, and the bare levels the strained film's.", "hse06_gap_eV": 4.68, "r2scan_rvv10_gap_without_spin_orbit_coupling_eV": 3.74, "spin_orbit_coupling_included": true, "bare_ionisation_energy_eV": 6.59, "bare_electron_affinity_eV": 1.91}, "fit": "1 cell of BaZrO₃(100) on 1 of PbSe(100), with [001] along [011], in 18.9 Å² and 41 atoms; the film is strained by +3.6% and +3.6% in the plane and −1.4% along its normal", "values": {"valence_offset_eV": -2.59, "conduction_offset_eV": 1.94, "work_of_separation_J_per_m2": 1.14, "shortest_distance_across_A": 2.79, "interface_dipole_eV": -0.45, "alignment": "straddling (type I), with the lower conduction edge in PbSe and the higher valence edge in PbSe"}, "standard_errors": {}, "definitions": {"valence_offset_eV": "The film's valence edge less the substrate's.", "conduction_offset_eV": "The film's conduction edge less the substrate's.", "work_of_separation_J_per_m2": "The energy to part the interface into two relaxed slabs, with the film still strained.", "shortest_distance_across_A": "The shortest distance between an atom of the substrate and one of the film.", "interface_dipole_eV": "How far joining raises the film's levels against the substrate's, from where a common vacuum level puts them."}, "search": ["the learned potential PET-MAD, with D3's dispersion, relaxed 32 placings of 2 pairs of endings, and has a work of separation of 1.17 J/m² for this one", "PbSe ends, before relaxing and in one cell of its face, in PbSe, PbSe at 3.1 Å", "BaZrO₃ ends, before relaxing and in one cell of its face, in ZrO₂, BaO at 2.1 Å"], "other_endings": ["in the same DFT with BaZrO₃ ending in BaO, ZrO₂ at 2.1 Å, which ranks 0.24 J/m² behind: valence offset −2.92 eV, conduction offset +1.61 eV, dipole −2.35 eV and work of separation 0.89 J/m², with a bare ionisation energy of 5.03 eV for BaZrO₃ and O–Pb nearest across (its joined cell's furthest atom, of Ba, moved 0.26 Å)"], "bonding": "shortest distance across 2.79 Å (Zr–Se, the film's atom first); contacts within 1.17 times their covalent radii and 0.7 Å of both atoms' shortest: Zr–Se 5.3 per nm² at 2.79 Å", "structure": {"cell_A": [[4.345, 0.0, 0.0], [0.0, 4.345, 0.0], [0.0, 0.0, 56.0]], "symbols": "Pb Se Pb Se Pb Se Pb Se Pb Se Pb Se Pb Se Pb Se Ba O Zr O O Ba O Zr O O Ba O Zr O O Ba O Zr O O Ba O Zr O O", "substrate_atoms": 16, "positions_from_the_learned_potential_A": [[2.17, 2.17, 6.73], [4.34, 4.34, 6.71], [4.34, 4.34, 9.61], [2.17, 2.17, 9.61], [2.17, 2.17, 12.82], [0.0, 0.0, 12.82], [0.0, 0.0, 15.89], [2.17, 2.17, 15.89], [2.17, 2.17, 18.96], [0.0, 0.0, 18.96], [0.0, 0.0, 22.03], [2.17, 2.17, 22.03], [2.17, 2.18, 25.08], [0.0, 0.0, 25.24], [4.32, 0.06, 28.4], [2.19, 2.16, 28.0], [0.02, 0.06, 49.08], [2.14, 2.21, 49.29], [2.18, 2.23, 47.29], [2.17, 0.04, 47.26], [4.34, 2.22, 47.26], [0.0, 0.05, 45.12], [2.16, 2.22, 45.16], [2.17, 2.22, 43.11], [2.17, 0.05, 43.11], [4.34, 2.22, 43.11], [4.34, 0.05, 41.04], [2.17, 2.22, 41.04], [2.17, 2.22, 38.97], [2.17, 0.05, 38.97], [4.34, 2.22, 38.97], [4.34, 0.05, 36.91], [2.17, 2.22, 36.91], [2.14, 2.25, 34.86], [2.17, 0.03, 34.85], [0.01, 2.21, 34.85], [4.29, 0.1, 32.73], [2.21, 2.17, 32.78], [2.11, 2.29, 30.79], [2.17, 0.0, 30.8], [0.03, 2.21, 30.8]], "relaxed_positions_A": [[2.17, 2.17, 6.73], [4.34, 4.34, 6.71], [4.34, 4.34, 9.61], [2.17, 2.17, 9.61], [2.17, 2.17, 12.82], [0.0, 0.0, 12.82], [0.0, 0.0, 15.89], [2.17, 2.17, 15.89], [2.17, 2.17, 18.96], [0.0, 0.0, 18.96], [0.0, 0.0, 22.03], [2.17, 2.17, 22.03], [2.17, 2.19, 25.06], [0.01, 0.01, 25.24], [4.31, 0.06, 28.39], [2.2, 2.17, 27.98], [0.02, 0.05, 49.06], [2.14, 2.19, 49.28], [2.18, 2.21, 47.28], [2.17, 0.03, 47.25], [4.34, 2.2, 47.25], [-0.0, 0.04, 45.11], [2.16, 2.2, 45.15], [2.17, 2.21, 43.1], [2.17, 0.04, 43.1], [4.34, 2.21, 43.1], [4.34, 0.04, 41.03], [2.17, 2.21, 41.03], [2.17, 2.21, 38.96], [2.17, 0.04, 38.96], [4.34, 2.21, 38.96], [4.34, 0.04, 36.9], [2.17, 2.21, 36.9], [2.15, 2.23, 34.85], [2.17, 0.03, 34.84], [0.0, 2.21, 34.84], [4.3, 0.08, 32.72], [2.2, 2.17, 32.77], [2.11, 2.26, 30.78], [2.17, 0.0, 30.79], [0.02, 2.2, 30.79]], "largest_force_eV_per_A": 0.011}, "notes_on_the_results": {"warnings": ["Spin–orbit coupling may close or invert PbSe's gap, so its edges may be out by a few tenths of an eV.", "In the slab of BaZrO₃, the elements' potentials have shifted from the bulk's by amounts that differ by 0.35 eV, and their mean places its edges.", "The comparison with measurements had no search of the whole zone, and took every spin–orbit shift from r²SCAN, so it doesn't test how the edges of PbSe are found here."]}, "run_times": ["structure search with the learned potential PET-MAD and D3 (41 atoms): 154 s on 16 vCPUs (AMD EPYC).", "r²SCAN+rVV10 potentials and edges of a bulk crystal in our DFT code, 2 runs (2 to 5 atoms): 4 to 5 s each on 16 vCPUs (AMD EPYC).", "HSE06 band edges of a bulk crystal in our DFT code, 2 runs (2 to 5 atoms): 5 to 6 s each on 16 vCPUs (AMD EPYC).", "r²SCAN+rVV10 relaxation of a slab in our DFT code, 5 runs (16 to 41 atoms): 42 to 175 s each on 16 vCPUs (Intel Xeon).", "r²SCAN+rVV10 single point of a slab in our DFT code, 5 runs (16 to 41 atoms): 12 to 178 s each on 16 vCPUs (AMD EPYC, Intel Xeon).", "HSE06 band edges of PbSe, at listed points and over the zone, in our DFT code (2 atoms): 9 s on 16 vCPUs (Intel Xeon).", "HSE06 band edges of PbSe over the zone, without and with spin–orbit coupling, each started from r²SCAN, in our DFT code (2 atoms): 41 s on 16 vCPUs (Intel Xeon).", "HSE06 band edges of BaZrO₃, at listed points and over the zone, in our DFT code (5 atoms): 13 s on 16 vCPUs (AMD EPYC)."]}